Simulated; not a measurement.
{"material": "P-3m1 Ho₂O₂Se(01-11) on Fm-3m AgBr(111)", "family": "junctions of semiconductors and insulators", "design": {"substrate": "AgBr", "film": "Ho2O2Se", "fit": 1}, "method": "One abrupt interface between two stoichiometric slabs in vacuum, at 0 K, with the film strained to the substrate. Indices are on the axes of each space group's standard setting. Each crystal was relaxed beforehand in r²SCAN+rVV10 in VASP. The learned potential PET-MAD ranked its faces and endings, and with D3 chose the arrangement, and but for magnetic metals and some other magnets set the film's thinning and inner displacements and each slab's far face, which DFT holds as they are. r²SCAN+rVV10 in our DFT code (PAW, 480 eV, dipole correction) relaxed up to 6 Å on each side of the interface, and the same atoms of each slab alone, for up to three pairs of endings. The values are those of the pair with the highest work of separation less the cost of its two cuts, which is the potential's less what the bare slabs gain in DFT. Band edges are those of the unstrained bulk crystals in HSE06, plus any spin–orbit shift from r²SCAN in VASP, lined up by the atoms' potentials in each slab's middle, and followed to the interface along any field there.", "check_against_measurements": {"summary": "The valence offsets were compared with published measurements on 103 pairs, whatever face was measured, and the conduction offsets on 40, many of them derived from measured gaps. They were 0.91 and 0.93 eV off (root mean square). Half of the valence offsets were within 0.38 eV, but 19 missed by over 1 eV, and the worst by 3.9 eV. Sorted afterwards, those with a face that is said to be made neutral by a partly filled plane, or with a warning of a field, did no better than predicting no change, and those with a gap of over 6 eV were about 1.2 eV off. The work and the dipole are unchecked. About a fifth of the library was added after this comparison: most of its magnets, ordered alloys and semimetals, every crystal of over 24 atoms, and those with Pr, Nd or a noble gas.", "properties": {"valence offset": {"bar": "missed, with a mean error in a change of 0.92 eV, against a bar of 0.35 and 1.76 for predicting no change", "least_change_taken_as_resolved": "0.95 eV"}, "conduction offset": {"bar": "missed, with a mean error in a change of 0.70 eV, against a bar of 0.35 and 1.42 for predicting no change", "least_change_taken_as_resolved": "0.95 eV"}}}, "known_limit": "Where our DFT code holds a lanthanide's 4f shell in the core, it uses pslibrary's PAW files with an added f projector. That projector was set by agreement with VASP, so a repeat in VASP isn't wholly independent. Our DFT code often warns that a k-mesh, which is shifted off Γ, lacks the crystal's symmetry. For 107 bulk crystals with that warning, the HSE06 gaps were within 0.1 eV of VASP's. Its effect on the slabs is untested.", "warnings": ["The 4f electrons of Ho are held in the core, as for a trivalent atom, by pslibrary's PAW files with an added f projector that was set by agreement with VASP.", "Nothing tests how far the two crystals would react in time, or whether this interface could be grown. Other faces, endings or oxygen contents can give very different values."], "caution": "Some of these results are doubtful; see the notes after them.", "substrate": {"formula": "AgBr", "space_group": "Fm-3m", "lattice_lengths_A": [5.74, 5.74, 5.74], "face": "(111)", "cells_in_the_ending": 2, "outer_planes_before_relaxing": "Ag, Br₂ at 1.7 Å", "on_the_relaxed_bare_face": "each element's outermost atom lies at a depth of 0.0 Å for Br and 0.6 Å for Ag", "hse06_gap_eV": 1.94, "r2scan_rvv10_gap_without_spin_orbit_coupling_eV": 1.24, "spin_orbit_coupling_included": true, "bare_ionisation_energy_eV": 6.6, "bare_electron_affinity_eV": 4.66}, "film": {"formula": "Ho2O2Se", "space_group": "P-3m1", "lattice_lengths_A": [3.79, 3.79, 6.744], "face": "(01-11)", "cells_in_the_ending": 1, "outer_planes_before_relaxing": "O, Ho₂Se at 0.9 Å, O at 1.7 Å, O at 3.0 Å", "on_the_relaxed_bare_face": "each element's outermost atom lies at a depth of 0.0 Å for O, 0.5 Å for Se and 0.6 Å for Ho", "note": "The lattice lengths are the unstrained crystal's, and the bare levels the strained film's.", "hse06_gap_eV": 2.96, "r2scan_rvv10_gap_without_spin_orbit_coupling_eV": 2.48, "spin_orbit_coupling_included": true, "bare_ionisation_energy_eV": 5.34, "bare_electron_affinity_eV": 2.37}, "fit": "4 cells of Ho₂O₂Se(01-11) on 8 of AgBr(111), with [11-2-3] along [1-10], in 114.1 Å² and 252 atoms; the film is strained by +5.0% and −4.4% in the plane and +0.3% along its normal", "values": {"valence_offset_eV": 1.19, "conduction_offset_eV": 2.21, "work_of_separation_J_per_m2": 0.68, "shortest_distance_across_A": 2.25, "interface_dipole_eV": -0.08, "alignment": "staggered (type II), with the lower conduction edge in AgBr and the higher valence edge in Ho₂O₂Se"}, "standard_errors": {}, "definitions": {"valence_offset_eV": "The film's valence edge less the substrate's.", "conduction_offset_eV": "The film's conduction edge less the substrate's.", "work_of_separation_J_per_m2": "The energy to part the interface into two relaxed slabs, with the film still strained.", "shortest_distance_across_A": "The shortest distance between an atom of the substrate and one of the film.", "interface_dipole_eV": "How far joining raises the film's levels against the substrate's, from where a common vacuum level puts them."}, "search": ["the learned potential PET-MAD, with D3's dispersion, relaxed 32 placings of 2 pairs of endings, and has a work of separation of 0.68 J/m² for this one", "AgBr(111) is made neutral by a partly filled outer plane, and ends, before relaxing and in 2 cells of its face, in Ag, Br₂ at 1.7 Å", "Ho₂O₂Se ends, before relaxing and in one cell of its face, in O, Ho₂Se at 0.9 Å, O at 1.7 Å, O at 3.0 Å", "the potential has no spin, and was given Y in place of Ho"], "other_endings": ["in the same DFT with AgBr ending in Br, Ag₂ at 1.7 Å, which ranks 0.30 J/m² behind: valence offset +0.82 eV, conduction offset +1.84 eV, dipole −0.40 eV and work of separation 0.46 J/m², with a bare ionisation energy of 6.56 eV for AgBr and O–Ag nearest across (its joined cell's furthest atom, of Br, moved 2.88 Å; less sure, for a rearranged joined cell, a rearranged bare slab and the start of a reaction or of mixing)"], "bonding": "shortest distance across 2.25 Å (O–Ag, the film's atom first); contacts within 1.17 times their covalent radii and 0.7 Å of both atoms' shortest: O–Ag 1.8 per nm² at 2.25–2.39 Å, Se–Ag 1.8 per nm² at 2.57–2.60 Å, Ho–Br 6.1 per nm² at 3.23–3.40 Å", "structure": {"cell_A": [[4.059, -7.03, 0.0], [14.205, 3.515, 0.0], [0.0, 0.0, 56.0]], "symbols": "Ag Br Br Ag Ag Br Br Ag Ag Br Br Ag Ag Br Br Ag Ag Br Br Ag Ag Br Br Ag Ag Br Br Ag Ag Br Br Ag Ag Br Br Ag Ag Br Br Ag Ag Br Br Ag Ag Br Br Ag Ag Br Br Ag Ag Br Br Ag Ag Br Br Ag Ag Br Br Ag Ag Br Br Ag Ag Br Br Ag Ag Br Br Ag Ag Br Br Ag Ag Br Br Ag Ag Br Br Ag Ag Br Br Ag Ag Br Br Ag Ag Br Br Ag Ag Br Br Ag Ag Br Br Ag Ag Br Br Ag O Ho Se Ho O O Ho Se Ho O O Ho Se Ho O O Ho Se Ho O O Ho Se Ho O O Ho Se Ho O O Ho Se Ho O O Ho Se Ho O O Ho Se Ho O O Ho Se Ho O O Ho Se Ho O O Ho Se Ho O O Ho Se Ho O O Ho Se Ho O O Ho Se Ho O O Ho Se Ho O O Ho Se Ho O O Ho Se Ho O O Ho Se Ho O O Ho Se Ho O O Ho Se Ho O O Ho Se Ho O O Ho Se Ho O O Ho Se Ho O O Ho Se Ho O O Ho Se Ho O O Ho Se Ho O O Ho Se Ho O", "substrate_atoms": 112, "positions_from_the_learned_potential_A": [[6.23, -1.11, 6.97], [4.04, -2.38, 7.15], [8.65, -2.05, 6.78], [2.06, -3.51, 8.83], [6.06, -3.55, 8.68], [6.09, -1.17, 10.44], [4.06, -4.69, 10.53], [4.06, -2.34, 12.15], [8.12, -2.34, 12.15], [2.03, -3.51, 13.81], [6.09, -3.51, 13.81], [6.09, -1.17, 15.46], [4.06, -4.69, 15.46], [4.06, -2.34, 17.12], [8.12, -2.34, 17.12], [16.23, -0.0, 18.78], [6.09, -3.51, 18.78], [6.09, -1.17, 20.43], [4.06, -4.69, 20.43], [4.06, -2.34, 22.09], [8.12, -2.34, 22.09], [2.12, -3.56, 23.77], [5.98, -3.46, 23.85], [5.99, -0.86, 25.47], [4.19, -4.79, 25.67], [3.65, -2.84, 27.58], [7.33, -1.47, 27.64], [6.54, -3.93, 27.48], [8.26, -4.62, 6.97], [6.07, -5.89, 7.15], [6.62, 1.46, 6.78], [0.03, 0.0, 8.83], [4.03, -0.04, 8.68], [8.12, -4.68, 10.44], [2.03, -1.17, 10.53], [6.09, -5.86, 12.15], [6.09, 1.17, 12.15], [0.0, -0.0, 13.81], [4.06, -0.0, 13.81], [8.12, -4.69, 15.46], [2.03, -1.17, 15.46], [6.09, -5.86, 17.12], [6.09, 1.17, 17.12], [18.26, -3.51, 18.78], [4.06, -0.0, 18.78], [8.12, -4.69, 20.43], [2.03, -1.17, 20.43], [6.09, -5.86, 22.09], [6.09, 1.17, 22.09], [0.1, -0.02, 23.77], [4.01, -0.06, 23.85], [7.98, -4.56, 25.16], [2.13, -1.44, 25.6], [5.79, -6.41, 27.38], [9.52, -4.93, 27.23], [4.56, -0.29, 27.93], [12.32, 2.41, 6.97], [10.12, 1.14, 7.15], [14.74, 1.46, 6.78], [8.14, 0.0, 8.83], [12.14, -0.04, 8.68], [12.18, 2.35, 10.44], [10.15, -1.17, 10.53], [10.15, 1.17, 12.15], [14.21, 1.17, 12.15], [8.12, -0.0, 13.81], [12.18, -0.0, 13.81], [12.18, 2.34, 15.46], [10.15, -1.17, 15.46], [10.15, 1.17, 17.12], [14.21, 1.17, 17.12], [8.12, -0.0, 18.78], [12.18, -0.0, 18.78], [12.18, 2.34, 20.43], [10.15, -1.17, 20.43], [10.15, 1.17, 22.09], [14.21, 1.17, 22.09], [8.09, -0.01, 23.79], [12.1, 0.0, 23.75], [12.3, 2.25, 25.29], [10.0, 0.4, 25.66], [8.97, 2.2, 27.44], [14.21, 0.64, 27.06], [11.76, 1.56, 27.97], [14.35, -1.11, 6.97], [12.15, -2.38, 7.15], [16.77, -2.05, 6.78], [10.17, -3.51, 8.83], [14.17, -3.55, 8.68], [14.21, -1.17, 10.44], [12.18, -4.69, 10.53], [12.18, -2.34, 12.15], [16.23, -2.34, 12.15], [10.15, -3.51, 13.81], [14.21, -3.51, 13.81], [14.21, -1.17, 15.46], [12.18, -4.69, 15.46], [12.18, -2.34, 17.12], [16.23, -2.34, 17.12], [10.15, -3.51, 18.78], [14.21, -3.51, 18.78], [14.21, -1.17, 20.43], [12.18, -4.69, 20.43], [12.18, -2.34, 22.09], [16.23, -2.34, 22.09], [10.17, -3.49, 23.69], [14.19, -3.56, 23.75], [14.22, -1.26, 25.14], [11.82, -3.14, 25.75], [10.92, -1.24, 27.59], [16.34, -2.79, 27.1], [13.65, -2.06, 27.7], [14.52, -2.56, 49.22], [16.02, -1.12, 48.6], [13.47, 0.78, 48.69], [10.99, 2.54, 48.23], [16.58, -3.08, 47.47], [15.78, -0.63, 46.41], [13.73, -0.05, 45.65], [11.25, 1.73, 45.46], [16.36, -2.61, 45.31], [14.32, -2.03, 44.58], [13.53, 0.36, 43.38], [15.04, 1.81, 42.62], [16.61, -3.43, 42.5], [14.12, -1.65, 42.37], [15.63, -0.2, 41.61], [14.87, 2.23, 40.42], [12.83, 2.8, 39.66], [14.4, -2.44, 39.54], [15.46, 0.22, 39.41], [13.41, 0.8, 38.65], [16.72, -3.81, 37.46], [14.67, -3.24, 36.7], [15.74, -0.57, 36.58], [13.25, 1.21, 36.45], [11.2, 1.79, 35.69], [14.48, -2.84, 34.5], [15.99, -1.39, 33.75], [13.49, 0.4, 33.62], [11.0, 2.21, 33.46], [16.56, -3.39, 32.68], [15.77, -0.95, 31.58], [13.75, -0.4, 30.86], [11.28, 1.35, 30.52], [16.33, -2.92, 30.46], [14.26, -2.35, 29.85], [3.86, -5.19, 49.22], [5.37, -3.76, 48.6], [2.81, -1.85, 48.69], [0.33, -0.1, 48.23], [5.92, -5.72, 47.47], [5.13, -3.26, 46.41], [3.08, -2.69, 45.65], [0.6, -0.91, 45.46], [5.71, -5.24, 45.31], [3.66, -4.67, 44.58], [2.88, -2.27, 43.38], [4.39, -0.82, 42.62], [5.96, -6.07, 42.5], [3.47, -4.28, 42.37], [4.97, -2.83, 41.61], [4.22, -0.4, 40.42], [2.17, 0.17, 39.66], [3.74, -5.08, 39.54], [4.8, -2.41, 39.41], [2.76, -1.84, 38.65], [6.06, -6.44, 37.46], [4.02, -5.87, 36.7], [5.08, -3.21, 36.58], [2.59, -1.42, 36.45], [0.55, -0.85, 35.69], [3.82, -5.48, 34.49], [5.32, -4.02, 33.72], [2.84, -2.23, 33.58], [0.35, -0.44, 33.41], [5.91, -6.02, 32.68], [5.13, -3.56, 31.56], [3.11, -3.1, 30.73], [14.81, 2.21, 30.5], [5.67, -5.6, 30.46], [3.65, -5.07, 29.94], [7.41, -4.32, 49.22], [8.92, -2.88, 48.6], [6.36, -0.97, 48.69], [3.88, 0.78, 48.23], [9.48, -4.84, 47.47], [8.68, -2.38, 46.41], [6.63, -1.81, 45.65], [4.15, -0.03, 45.46], [9.26, -4.37, 45.31], [7.21, -3.79, 44.58], [6.43, -1.39, 43.38], [7.94, 0.06, 42.62], [9.51, -5.19, 42.5], [7.02, -3.4, 42.37], [8.52, -1.95, 41.61], [7.77, 0.48, 40.42], [5.73, 1.05, 39.66], [7.29, -4.2, 39.54], [8.36, -1.54, 39.41], [6.31, -0.96, 38.65], [9.62, -5.56, 37.46], [7.57, -4.99, 36.7], [8.63, -2.33, 36.58], [6.14, -0.54, 36.45], [4.1, 0.03, 35.69], [7.37, -4.6, 34.5], [8.87, -3.15, 33.73], [6.39, -1.35, 33.6], [3.9, 0.45, 33.45], [9.44, -5.13, 32.68], [8.65, -2.71, 31.56], [6.66, -2.18, 30.75], [4.17, -0.41, 30.54], [9.23, -4.7, 30.44], [7.17, -4.16, 29.83], [10.96, -3.44, 49.22], [12.47, -2.0, 48.6], [9.92, -0.1, 48.69], [7.44, 1.66, 48.23], [13.03, -3.96, 47.47], [12.23, -1.5, 46.41], [10.18, -0.93, 45.65], [7.7, 0.85, 45.46], [12.81, -3.49, 45.31], [10.77, -2.91, 44.58], [9.98, -0.52, 43.38], [11.49, 0.93, 42.62], [13.06, -4.31, 42.5], [10.57, -2.53, 42.37], [12.08, -1.07, 41.61], [11.32, 1.35, 40.42], [9.28, 1.93, 39.66], [10.85, -3.32, 39.54], [11.91, -0.66, 39.41], [9.86, -0.08, 38.65], [13.17, -4.68, 37.46], [11.12, -4.11, 36.7], [12.18, -1.45, 36.58], [9.69, 0.33, 36.45], [7.65, 0.91, 35.69], [10.92, -3.72, 34.49], [12.42, -2.27, 33.75], [9.95, -0.47, 33.58], [7.44, 1.32, 33.42], [13.03, -4.25, 32.7], [12.22, -1.8, 31.59], [10.2, -1.35, 30.76], [7.72, 0.49, 30.59], [12.76, -3.84, 30.49], [10.76, -3.32, 29.96]], "relaxed_positions_A": [[6.23, -1.11, 6.97], [4.04, -2.38, 7.15], [8.65, -2.05, 6.78], [2.06, -3.51, 8.83], [6.06, -3.55, 8.68], [6.09, -1.17, 10.44], [4.06, -4.69, 10.53], [4.06, -2.34, 12.15], [8.12, -2.34, 12.15], [2.03, -3.51, 13.81], [6.09, -3.51, 13.81], [6.09, -1.17, 15.46], [4.06, -4.69, 15.46], [4.06, -2.34, 17.12], [8.12, -2.34, 17.12], [16.23, 0.0, 18.78], [6.09, -3.51, 18.78], [6.09, -1.17, 20.43], [4.06, -4.69, 20.43], [4.06, -2.34, 22.09], [8.12, -2.34, 22.09], [2.11, -3.54, 23.74], [5.99, -3.48, 23.83], [5.96, -0.86, 25.47], [4.21, -4.82, 25.67], [3.68, -2.86, 27.56], [7.36, -1.48, 27.58], [6.54, -3.94, 27.54], [8.26, -4.62, 6.97], [6.07, -5.89, 7.15], [6.62, 1.46, 6.78], [0.03, 0.0, 8.83], [4.03, -0.04, 8.68], [8.12, -4.68, 10.44], [2.03, -1.17, 10.53], [6.09, -5.86, 12.15], [6.09, 1.17, 12.15], [0.0, 0.0, 13.81], [4.06, 0.0, 13.81], [8.12, -4.69, 15.46], [2.03, -1.17, 15.46], [6.09, -5.86, 17.12], [6.09, 1.17, 17.12], [18.26, -3.51, 18.78], [4.06, 0.0, 18.78], [8.12, -4.69, 20.43], [2.03, -1.17, 20.43], [6.09, -5.86, 22.09], [6.09, 1.17, 22.09], [0.07, -0.0, 23.74], [4.02, -0.05, 23.83], [7.97, -4.55, 25.2], [2.17, -1.45, 25.6], [5.79, -6.44, 27.35], [9.54, -4.94, 27.23], [4.6, -0.31, 27.95], [12.32, 2.41, 6.97], [10.12, 1.14, 7.15], [14.74, 1.46, 6.78], [8.14, 0.0, 8.83], [12.14, -0.04, 8.68], [12.18, 2.35, 10.44], [10.15, -1.17, 10.53], [10.15, 1.17, 12.15], [14.21, 1.17, 12.15], [8.12, 0.0, 13.81], [12.18, 0.0, 13.81], [12.18, 2.34, 15.46], [10.15, -1.17, 15.46], [10.15, 1.17, 17.12], [14.21, 1.17, 17.12], [8.12, 0.0, 18.78], [12.18, 0.0, 18.78], [12.18, 2.34, 20.43], [10.15, -1.17, 20.43], [10.15, 1.17, 22.09], [14.21, 1.17, 22.09], [8.09, -0.03, 23.77], [12.11, 0.0, 23.74], [12.32, 2.26, 25.3], [10.01, 0.44, 25.64], [9.0, 2.23, 27.41], [14.19, 0.68, 26.98], [11.78, 1.58, 27.98], [14.35, -1.11, 6.97], [12.15, -2.38, 7.15], [16.77, -2.05, 6.78], [10.17, -3.51, 8.83], [14.17, -3.55, 8.68], [14.21, -1.17, 10.44], [12.18, -4.69, 10.53], [12.18, -2.34, 12.15], [16.23, -2.34, 12.15], [10.15, -3.51, 13.81], [14.21, -3.51, 13.81], [14.21, -1.17, 15.46], [12.18, -4.69, 15.46], [12.18, -2.34, 17.12], [16.23, -2.34, 17.12], [10.15, -3.51, 18.78], [14.21, -3.51, 18.78], [14.21, -1.17, 20.43], [12.18, -4.69, 20.43], [12.18, -2.34, 22.09], [16.23, -2.34, 22.09], [10.16, -3.51, 23.66], [14.18, -3.56, 23.74], [14.25, -1.29, 25.15], [11.8, -3.13, 25.73], [10.94, -1.25, 27.57], [16.29, -2.74, 27.08], [13.62, -2.02, 27.73], [14.51, -2.57, 49.14], [16.01, -1.14, 48.51], [13.46, 0.77, 48.61], [10.98, 2.53, 48.15], [16.57, -3.1, 47.38], [15.77, -0.64, 46.32], [13.72, -0.06, 45.57], [11.24, 1.72, 45.38], [16.35, -2.62, 45.23], [14.31, -2.05, 44.5], [13.52, 0.35, 43.29], [15.03, 1.8, 42.53], [16.6, -3.44, 42.41], [14.11, -1.66, 42.29], [15.62, -0.21, 41.53], [14.86, 2.22, 40.33], [12.82, 2.79, 39.57], [14.39, -2.45, 39.45], [15.45, 0.21, 39.33], [13.4, 0.78, 38.57], [16.71, -3.82, 37.37], [14.66, -3.25, 36.62], [15.73, -0.58, 36.49], [13.24, 1.2, 36.37], [11.19, 1.77, 35.61], [14.48, -2.85, 34.44], [16.0, -1.41, 33.71], [13.49, 0.4, 33.57], [11.0, 2.2, 33.41], [16.55, -3.4, 32.65], [15.77, -0.96, 31.56], [13.76, -0.4, 30.86], [11.27, 1.34, 30.49], [16.34, -2.91, 30.47], [14.28, -2.35, 29.86], [3.85, -5.21, 49.14], [5.36, -3.77, 48.51], [2.8, -1.87, 48.61], [0.32, -0.11, 48.15], [5.91, -5.74, 47.38], [5.12, -3.28, 46.32], [3.07, -2.7, 45.57], [0.59, -0.92, 45.38], [5.7, -5.26, 45.23], [3.65, -4.68, 44.5], [2.87, -2.29, 43.29], [4.38, -0.84, 42.53], [5.95, -6.08, 42.41], [3.46, -4.3, 42.29], [4.96, -2.85, 41.53], [4.21, -0.42, 40.33], [2.16, 0.15, 39.57], [3.73, -5.09, 39.45], [4.8, -2.43, 39.33], [2.75, -1.85, 38.57], [6.05, -6.46, 37.37], [4.01, -5.89, 36.62], [5.07, -3.22, 36.49], [2.58, -1.44, 36.37], [0.54, -0.86, 35.61], [3.83, -5.49, 34.42], [5.33, -4.04, 33.68], [2.84, -2.24, 33.53], [0.35, -0.45, 33.37], [5.91, -6.03, 32.65], [5.14, -3.57, 31.54], [3.12, -3.11, 30.74], [14.81, 2.21, 30.45], [5.67, -5.59, 30.46], [3.66, -5.07, 29.95], [7.4, -4.33, 49.14], [8.91, -2.89, 48.51], [6.35, -0.99, 48.61], [3.87, 0.77, 48.15], [9.47, -4.86, 47.38], [8.67, -2.4, 46.32], [6.62, -1.82, 45.57], [4.14, -0.04, 45.38], [9.25, -4.38, 45.23], [7.2, -3.81, 44.5], [6.42, -1.41, 43.29], [7.93, 0.04, 42.53], [9.5, -5.2, 42.41], [7.01, -3.42, 42.29], [8.51, -1.97, 41.53], [7.76, 0.46, 40.33], [5.72, 1.03, 39.57], [7.29, -4.21, 39.45], [8.35, -1.55, 39.33], [6.3, -0.98, 38.57], [9.61, -5.58, 37.37], [7.56, -5.01, 36.62], [8.62, -2.34, 36.49], [6.13, -0.56, 36.37], [4.09, 0.01, 35.61], [7.37, -4.61, 34.43], [8.88, -3.17, 33.69], [6.38, -1.36, 33.54], [3.9, 0.44, 33.4], [9.44, -5.14, 32.65], [8.66, -2.71, 31.53], [6.67, -2.18, 30.76], [4.16, -0.42, 30.52], [9.24, -4.69, 30.44], [7.18, -4.16, 29.84], [10.95, -3.45, 49.14], [12.46, -2.02, 48.51], [9.91, -0.11, 48.61], [7.43, 1.65, 48.15], [13.02, -3.98, 47.38], [12.22, -1.52, 46.32], [10.17, -0.94, 45.57], [7.69, 0.84, 45.38], [12.8, -3.5, 45.23], [10.76, -2.93, 44.5], [9.97, -0.53, 43.29], [11.48, 0.92, 42.53], [13.05, -4.32, 42.41], [10.56, -2.54, 42.29], [12.07, -1.09, 41.53], [11.31, 1.34, 40.33], [9.27, 1.91, 39.57], [10.84, -3.33, 39.45], [11.9, -0.67, 39.33], [9.85, -0.1, 38.57], [13.16, -4.7, 37.37], [11.11, -4.13, 36.62], [12.17, -1.46, 36.49], [9.68, 0.32, 36.37], [7.64, 0.89, 35.61], [10.92, -3.73, 34.43], [12.43, -2.29, 33.71], [9.95, -0.48, 33.53], [7.44, 1.31, 33.37], [13.02, -4.26, 32.67], [12.23, -1.81, 31.57], [10.21, -1.36, 30.76], [7.72, 0.49, 30.53], [12.77, -3.82, 30.49], [10.77, -3.31, 29.96]], "largest_force_eV_per_A": 0.063}, "notes_on_the_results": {"warnings": ["AgBr's bare levels, and so the dipole, are those of its partly filled plane, and may be far from a real surface's. So may the line-up, where the crystals hardly bond.", "The joined cell has rearranged, moving an atom of Ag in AgBr by 1.9 Å, and another search could end elsewhere.", "Alone, the slab of AgBr has rearranged, moving an atom of Ag by 1.8 Å. Its bare levels are that slab's, and the work is measured against it."]}, "run_times": ["structure search with the learned potential PET-MAD and D3 (252 atoms): 569 s on 16 vCPUs (AMD EPYC).", "r²SCAN+rVV10 potentials and edges of a bulk crystal in our DFT code, 2 runs (2 to 5 atoms): 5 s each on 16 vCPUs (AMD EPYC).", "HSE06 band edges of a bulk crystal in our DFT code (2 atoms): 5 s on 16 vCPUs (AMD EPYC).", "HSE06 band edges of a bulk crystal in our DFT code (5 atoms): 34 s on 16 vCPUs (AMD EPYC).", "r²SCAN+rVV10 relaxation of a slab in our DFT code, 5 runs (112 to 252 atoms): 121 to 2,407 s each on 16 vCPUs (Intel Xeon).", "r²SCAN+rVV10 single point of a slab in our DFT code, 2 runs (252 atoms): 457 to 603 s each on 60 vCPUs (Intel Xeon).", "r²SCAN+rVV10 single point of a slab in our DFT code, 3 runs (112 to 140 atoms): 153 to 322 s each on 16 vCPUs (Intel Xeon)."]}